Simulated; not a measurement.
{"formula": "FrPH4", "space_group": "Cmcm", "property": "orbital make-up of the electronic states", "method": {"name": "r²SCAN, with Löwdin's projections of the states", "program": "our DFT code", "known_error": "In our tests on 61 crystals, our DFT code and VASP agreed within 0.05 eV on a centre and 1 point on a share nine times in ten, but another choice of orbitals often changes a share by 10 to 60% of itself, and typically moves a centre by 0.1 eV, or by 0.3 for an early metal's d and 0.7 for a metal's p."}, "notes": ["Our DFT code projects the states on free atoms' orbitals, made orthogonal by Löwdin's method, and our own script averages over energy, so counts and shares are approximate.", "A shell's centre is the mean energy of the middle 80% of its filled states, over all its element's atoms, and its marks are the means around their 10% and 90% points. Its count includes its share of the bonds, so a formally empty shell has one too.", "Energies are from the valence-band top, and states are counted down to −12 eV, or −17 for P 3p. A shell may have gaps between its marks, so its centre is a mean and needn't be a level. Weight in a distant band can pull a mark far out, and the centre too.", "The shares of the highest filled and the lowest empty state are means over any states that are degenerate with them. Those within 0.3 eV can differ, since a flatter band nearby can outweigh that state.", "The values leave out spin–orbit coupling.", "The remaining notes are on the crystal's structure and ground state.", "Nearly all the compounds of Fr from which the hull is built are copies of like elements' compounds, so a missing competing phase is likelier than usual.", "The gap in r²SCAN is typically 20 to 30% too narrow, by our tests."], "caution": "Some of these results are doubtful; see the notes after them.", "structure": {"cell": {"a": 6.582, "b": 10.908, "c": 7.658}, "sites": [["Fr", "4c", 0, 0.1691, 0.25], ["P", "4c", 0, 0.8025, 0.25], ["H", "8f", 0, 0.469, 0.5207], ["H", "8g", 0.157, 0.8928, 0.25]], "relaxed_in": "r²SCAN", "starting_structure": "a guess, made by putting other elements into another crystal's structure, with its cell estimated from like compounds, by learned potentials and a fit to DFT's volumes"}, "values": {"filled_shells": {"P 3p": {"electrons_per_atom": 4.0, "centre_eV": -2.22, "lower_mark_eV": -5.5, "upper_mark_eV": -0.3}, "H 1s": {"electrons_per_atom": 1.0, "centre_eV": -6.87, "lower_mark_eV": -11.0, "upper_mark_eV": -4.2}}, "shares_within_0.3_eV_of_the_valence_band_top_percent": {"P 3p": 94, "the rest": 6}, "shares_within_0.3_eV_of_the_conduction_band_bottom_percent": {"H 1s": 20, "P 3p": 13, "the rest": 67}, "shares_of_the_highest_filled_state_percent": {"P 3p": 97, "the rest": 3}, "shares_of_the_lowest_empty_state_percent": {"H 1s": 18, "P 3p": 14, "the rest": 68}}, "ground_state": {"method": "r²SCAN", "program": "our DFT code", "energy_above_hull_meV_per_atom": 14, "magnetic_order": "none"}, "notes_on_the_results": {"notes": ["The rest of the states lies in shells that aren't named, such as most elements' outer s, or in no orbital, as between the atoms. At the conduction-band bottom it is so large that the named shells are a poor description. Most metals' empty p shells aren't projected on, so their neighbours' counts and shares take in part of that weight."]}, "run_times": {"this_property": ["Our DFT code, r²SCAN single point with density of states (12 atoms, 100 k-points, 800-point k-mesh for the density of states): 13 s on 16 vCPUs (Intel Xeon)."]}}